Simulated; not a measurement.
{"material": "I4/mcm W₅Si₃(110) on Fm-3m SrCl₂(110)", "family": "metals on semiconductors and insulators", "design": {"substrate": "SrCl2", "film": "W5Si3", "fit": 1}, "method": "One abrupt interface between two stoichiometric slabs in vacuum, at 0 K, with the film strained to the substrate. Each crystal was relaxed beforehand in r²SCAN+rVV10 in VASP. The learned potential PET-MAD ranked its faces and endings, and with D3 chose the arrangement, and but for a ferromagnet set the film's thinning and inner displacements and each slab's far face, which DFT holds as they are. r²SCAN+rVV10 in our DFT code (PAW, 480 eV, dipole correction) relaxed up to 6 Å on each side of the interface, and the same atoms of each slab alone, for up to three pairs of endings. The values are those of the pair with the highest work of separation less what its two cuts cost in the potential. Band edges are those of the unstrained bulk crystals in HSE06, plus any spin–orbit shift from r²SCAN in VASP, lined up by the atoms' potentials in each slab's middle, and followed to the interface along any field there.", "check_against_measurements": {"summary": "The barriers were compared with published measurements on 249 pairs, whatever face was measured and with a pair's two barriers related by its measured gap, and were 0.45 eV off for electrons and 0.53 for holes (root mean square), with the largest misses on wide gaps. Their differences between two substrates under one metal beat predicting none, though for electrons only narrowly without the gaps of over 5 eV, but those between two metals on one substrate didn't: they were 0.44 eV off against 0.38, though 70% of those measured at 0.2 eV or more had the right sign. The works were compared with those of 62 pairs, mostly from liquid drops on ceramics or glass and then raised by 28% (the median by which the solid metals' calculated surface energies exceed their liquids' measured surface tensions), and were 0.76 J/m² too high on average, most of all on nitrides, SiC and diamond, and their differences were worse than predicting none (1.04 against 0.54 J/m²). The dipole is unchecked. Where two metals' barriers were calculated to differ by 0.65 eV or more, the measured difference was typically a third of that, so a ranking of metals is the calculation's, and may not hold in real contacts. The 25 electron barriers that were calculated at 0.6 eV or less, with 1.5 eV or more for holes, were 0.5 eV too low on average. About a fifth of the library was added after this comparison: most of its magnets, ordered alloys and semimetals, every crystal of over 24 atoms, and those with Pr, Nd or a noble gas. Eleven electron barriers with those metals, seven of them Cr's, were then 0.77 eV off, or 0.43 without Cr on BN, which was 2.2 eV too low. Three more were stopped unfinished.", "properties": {"electron barrier": {"bar": "missed, with an error in a change of substrate of 0.63 eV, against a bar of 0.40 and 1.31 for predicting no change", "least_change_taken_as_resolved": "0.65 eV"}, "hole barrier": {"bar": "missed, with an error in a change of substrate of 0.80 eV, against a bar of 0.40 and 1.71 for predicting no change", "least_change_taken_as_resolved": "0.8 eV"}}, "failed": {"a barrier's change between two metals on one substrate": "an error of 0.44 eV, against a bar of 0.40 and 0.38 for predicting no change", "work of separation": "an error in a change of 1.04 J/m², against a bar of 0.45 and 0.54 for predicting no change"}}, "known_limit": "Against measurements of liquid metals on crystals with a gap, this method's works of separation did worse than predicting no change. They are those of ideal, clean faces, and can be many times the measured ones, above all on diamond, SiC and nitrides. Where a line on other endings gives only their values, their warnings weren't printed. Such an ending may have a field, charge in its bands, next to no gap or rearranged atoms, as about half of those in a test of junctions did. Our DFT code often warns that a k-mesh, which is shifted off Γ, lacks the crystal's symmetry. For 107 bulk crystals with that warning, the HSE06 gaps were within 0.1 eV of VASP's. Its effect on the slabs is untested.", "warnings": ["Nothing tests whether the two crystals would react, or whether this interface could be grown. Other faces, endings or oxygen contents can give very different values."], "substrate": {"formula": "SrCl2", "space_group": "Fm-3m", "lattice_lengths_A": [6.962, 6.962, 6.962], "face": "(110)", "cells_in_the_ending": 1, "outer_planes_before_relaxing": "SrCl₂, SrCl₂ at 2.5 Å", "hse06_gap_eV": 6.65, "spin_orbit_coupling_included": true, "bare_ionisation_energy_eV": 7.24, "bare_electron_affinity_eV": 0.59}, "film": {"formula": "W5Si3", "space_group": "I4/mcm", "lattice_lengths_A": [9.595, 9.595, 4.925], "face": "(110)", "cells_in_the_ending": 1, "outer_planes_before_relaxing": "W₂Si, W₂ at 1.0 Å, W₂Si₂ at 2.4 Å", "bare_work_function_eV": 4.63}, "fit": "2 cells of W₅Si₃(110) on 2 of SrCl₂(110), with [001] along [1-10], in 68.5 Å² and 112 atoms; the film is strained by +2.6% and −0.1% in the plane and −0.9% along its normal", "values": {"electron_barrier_eV": 2.17, "hole_barrier_eV": 4.48, "work_of_separation_J_per_m2": 0.93, "shortest_distance_across_A": 2.61, "interface_dipole_eV": 1.88}, "standard_errors": {}, "definitions": {"electron_barrier_eV": "The substrate's conduction edge less the Fermi level.", "hole_barrier_eV": "The Fermi level less the substrate's valence edge.", "work_of_separation_J_per_m2": "The energy to part the interface into two relaxed slabs, with the film still strained.", "shortest_distance_across_A": "The shortest distance between an atom of the substrate and one of the film.", "interface_dipole_eV": "How far joining raises the film's levels against the substrate's, from where a common vacuum level puts them."}, "search": ["the learned potential PET-MAD, with D3's dispersion, relaxed 30 placings of 3 pairs of endings, and has a work of separation of 1.01 J/m² for this one", "SrCl₂ ends, before relaxing and in one cell of its face, in SrCl₂, SrCl₂ at 2.5 Å", "W₅Si₃ ends, before relaxing and in one cell of its face, in W₂Si, W₂ at 1.0 Å, W₂Si₂ at 2.4 Å"], "other_endings": ["in the same DFT with W₅Si₃ ending in Si, W₂Si at 1.0 Å, W₂ at 2.0 Å, which ranks 0.52 J/m² behind: electron barrier 2.60 eV, hole barrier 4.05 eV, dipole +1.75 eV and work of separation 0.49 J/m²", "in the same DFT with W₅Si₃ ending in Si₂, W₂Si at 1.0 Å, W₂ at 2.0 Å, which ranks 0.60 J/m² behind: electron barrier 3.15 eV, hole barrier 3.49 eV, dipole +1.11 eV and work of separation 0.34 J/m²"], "bonding": "shortest distance across 2.61 Å (W–Cl, the film's atom first); contacts within 1.17 times their covalent radii and 0.7 Å of both atoms' shortest: W–Cl 5.8 per nm² at 2.61 Å, W–Sr 5.8 per nm² at 3.71–3.72 Å", "structure": {"cell_A": [[4.923, 0.0, 0.0], [0.0, 13.924, 0.0], [0.0, 0.0, 46.08]], "symbols": "Sr Cl Cl Sr Cl Cl Sr Cl Cl Sr Cl Cl Sr Cl Cl Sr Cl Cl Sr Cl Cl Sr Cl Cl Sr Cl Cl Sr Cl Cl Sr Cl Cl Sr Cl Cl Sr Cl Cl Sr Cl Cl Sr Cl Cl Sr Cl Cl Si Si W W Si W W W W Si Si W W Si W W Si Si W W Si W W W W Si Si W W Si W W Si Si W W Si W W W W Si Si W W Si W W Si Si W W Si W W W W Si Si W W Si W W", "substrate_atoms": 48, "positions_from_the_learned_potential_A": [[2.46, 3.48, 7.31], [4.92, 5.18, 7.0], [4.92, 1.79, 7.0], [0.0, 0.0, 9.42], [2.46, 1.72, 9.58], [2.46, 5.25, 9.58], [2.46, 3.48, 12.0], [0.0, 5.22, 12.0], [0.0, 1.74, 12.0], [0.0, 0.0, 14.46], [2.46, 1.74, 14.46], [2.46, 5.22, 14.46], [2.46, 3.48, 16.92], [0.0, 5.22, 16.92], [0.0, 1.74, 16.92], [0.0, 0.0, 19.39], [2.46, 1.74, 19.39], [2.46, 5.22, 19.39], [2.32, 3.48, 21.76], [4.78, 5.21, 21.86], [4.78, 1.75, 21.86], [4.92, 0.0, 24.26], [2.24, 1.74, 24.33], [2.23, 5.21, 24.33], [2.46, 10.45, 7.31], [4.92, 12.14, 7.0], [4.92, 8.75, 7.0], [0.0, 6.96, 9.42], [2.46, 8.68, 9.58], [2.46, 12.21, 9.58], [2.46, 10.44, 12.0], [0.0, 12.18, 12.0], [0.0, 8.7, 12.0], [0.0, 6.96, 14.46], [2.46, 8.7, 14.46], [2.46, 12.18, 14.46], [2.46, 10.44, 16.92], [0.0, 12.18, 16.92], [0.0, 8.7, 16.92], [0.0, 6.96, 19.39], [2.46, 8.7, 19.39], [2.46, 12.18, 19.39], [2.61, 10.44, 21.76], [0.15, 12.17, 21.86], [0.15, 8.71, 21.87], [0.0, 6.96, 24.26], [2.69, 8.7, 24.33], [2.69, 12.17, 24.33], [4.92, 6.96, 39.08], [2.46, 6.96, 39.08], [3.7, 2.09, 37.99], [3.69, 4.87, 37.99], [1.23, 3.48, 38.0], [1.23, 5.86, 37.06], [1.23, 1.1, 37.06], [4.92, 3.48, 35.63], [2.46, 3.48, 35.63], [3.69, 1.12, 35.68], [3.7, 5.83, 35.68], [1.23, 1.03, 34.34], [1.23, 5.92, 34.33], [1.23, 3.48, 33.41], [3.69, 4.88, 33.31], [3.69, 2.07, 33.31], [2.46, 6.96, 32.31], [0.0, 6.96, 32.31], [1.26, 2.07, 31.32], [1.27, 4.89, 31.32], [3.71, 3.48, 31.25], [3.73, 5.91, 30.28], [3.73, 1.04, 30.28], [2.55, 3.48, 28.97], [0.08, 3.48, 29.04], [1.33, 1.11, 28.95], [1.33, 5.84, 28.94], [3.85, 1.11, 27.64], [3.85, 5.85, 27.63], [3.97, 3.48, 26.58], [1.42, 4.79, 26.72], [1.42, 2.17, 26.72], [2.46, 13.92, 39.08], [4.92, 0.0, 39.08], [1.23, 9.06, 37.99], [1.23, 11.83, 37.99], [3.69, 10.44, 38.0], [3.7, 12.82, 37.06], [3.69, 8.06, 37.06], [2.46, 10.44, 35.63], [0.0, 10.44, 35.63], [1.23, 8.08, 35.68], [1.24, 12.8, 35.68], [3.69, 7.99, 34.34], [3.7, 12.88, 34.33], [3.69, 10.44, 33.41], [1.23, 11.84, 33.31], [1.23, 9.04, 33.31], [0.0, 13.92, 32.31], [2.46, 13.92, 32.31], [3.66, 9.03, 31.32], [3.66, 11.85, 31.32], [1.21, 10.44, 31.25], [1.2, 12.88, 30.28], [1.2, 8.0, 30.28], [4.85, 10.44, 29.04], [2.38, 10.44, 28.98], [3.6, 8.07, 28.95], [3.6, 12.8, 28.94], [1.08, 8.07, 27.64], [1.08, 12.81, 27.63], [0.96, 10.44, 26.58], [3.51, 11.75, 26.72], [3.51, 9.14, 26.72]], "relaxed_positions_A": [[2.46, 3.48, 7.31], [4.92, 5.18, 7.0], [4.92, 1.79, 7.0], [0.0, 0.0, 9.42], [2.46, 1.72, 9.58], [2.46, 5.25, 9.58], [2.46, 3.48, 12.0], [0.0, 5.22, 12.0], [0.0, 1.74, 12.0], [0.0, 0.0, 14.46], [2.46, 1.74, 14.46], [2.46, 5.22, 14.46], [2.46, 3.48, 16.92], [0.0, 5.22, 16.92], [0.0, 1.74, 16.92], [0.0, 0.0, 19.39], [2.46, 1.74, 19.39], [2.46, 5.22, 19.39], [2.33, 3.48, 21.83], [4.79, 5.21, 21.84], [4.79, 1.75, 21.84], [4.93, -0.0, 24.27], [2.26, 1.73, 24.3], [2.26, 5.23, 24.3], [2.46, 10.45, 7.31], [4.92, 12.14, 7.0], [4.92, 8.75, 7.0], [0.0, 6.96, 9.42], [2.46, 8.68, 9.58], [2.46, 12.21, 9.58], [2.46, 10.44, 12.0], [0.0, 12.18, 12.0], [0.0, 8.7, 12.0], [0.0, 6.96, 14.46], [2.46, 8.7, 14.46], [2.46, 12.18, 14.46], [2.46, 10.44, 16.92], [0.0, 12.18, 16.92], [0.0, 8.7, 16.92], [0.0, 6.96, 19.39], [2.46, 8.7, 19.39], [2.46, 12.18, 19.39], [2.6, 10.44, 21.83], [0.14, 12.18, 21.84], [0.14, 8.71, 21.84], [0.01, 6.96, 24.27], [2.68, 8.69, 24.3], [2.68, 12.19, 24.3], [4.92, 6.96, 39.1], [2.46, 6.96, 39.11], [3.7, 2.1, 38.02], [3.7, 4.87, 38.02], [1.24, 3.48, 38.03], [1.24, 5.86, 37.09], [1.24, 1.1, 37.09], [4.93, 3.48, 35.66], [2.47, 3.48, 35.66], [3.7, 1.12, 35.71], [3.7, 5.83, 35.71], [1.24, 1.03, 34.37], [1.24, 5.92, 34.36], [1.24, 3.48, 33.44], [3.7, 4.88, 33.34], [3.7, 2.08, 33.34], [2.47, 6.96, 32.34], [0.01, 6.96, 32.34], [1.27, 2.06, 31.33], [1.27, 4.9, 31.33], [3.73, 3.48, 31.27], [3.72, 5.91, 30.29], [3.72, 1.04, 30.29], [2.56, 3.48, 29.0], [0.09, 3.48, 29.03], [1.31, 1.13, 28.97], [1.31, 5.82, 28.97], [3.82, 1.05, 27.65], [3.82, 5.91, 27.65], [3.96, 3.48, 26.63], [1.46, 4.76, 26.74], [1.46, 2.19, 26.74], [2.46, 13.92, 39.1], [4.93, 0.0, 39.11], [1.24, 9.06, 38.02], [1.23, 11.83, 38.02], [3.7, 10.44, 38.03], [3.7, 12.82, 37.09], [3.7, 8.06, 37.09], [2.47, 10.44, 35.66], [0.01, 10.44, 35.66], [1.24, 8.08, 35.71], [1.24, 12.8, 35.71], [3.7, 7.99, 34.37], [3.7, 12.88, 34.36], [3.7, 10.44, 33.44], [1.24, 11.84, 33.34], [1.24, 9.04, 33.34], [0.01, 13.92, 32.34], [2.47, 13.92, 32.34], [3.67, 9.02, 31.33], [3.67, 11.86, 31.33], [1.2, 10.44, 31.27], [1.22, 12.88, 30.29], [1.22, 8.0, 30.29], [4.85, 10.44, 29.03], [2.38, 10.44, 29.0], [3.62, 8.09, 28.97], [3.62, 12.79, 28.97], [1.12, 8.01, 27.65], [1.12, 12.87, 27.65], [0.97, 10.44, 26.63], [3.48, 11.72, 26.74], [3.48, 9.16, 26.74]], "largest_force_eV_per_A": 0.06}, "run_times": ["structure search with the learned potential PET-MAD and D3 (112 atoms): 211 s on 16 vCPUs (AMD EPYC).", "r²SCAN+rVV10 potentials and edges of a bulk crystal in our DFT code (3 atoms): 4 s on 16 vCPUs (AMD EPYC).", "HSE06 band edges of a bulk crystal in our DFT code (3 atoms): 5 s on 16 vCPUs (AMD EPYC).", "r²SCAN+rVV10 relaxation of a slab in our DFT code, 7 runs (48 to 112 atoms): 24 to 309 s each on 16 vCPUs (AMD EPYC).", "r²SCAN+rVV10 single point of a slab in our DFT code, 7 runs (48 to 112 atoms): 40 to 272 s each on 16 vCPUs (AMD EPYC, Intel Xeon)."]}